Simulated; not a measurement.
{"property": "how strain changes a point defect's energies", "host": "rutile GeO2", "formula": "GeO2", "defect": "Ga on a site of Ge paired with Sb on a site of Ge", "symbol": "Ga_Ge–Sb_Ge", "method": "Plane-wave PAW DFT, in a supercell of 144 sites with one k-point away from Γ, Gaussian smearing of 0.01 eV and no symmetry, at 0 K and without vibrations, dispersion or spin–orbit coupling. Each charge starts from its own lowest site, structure and spin, which a search of many sites, rebonded shapes and random moves had found in r²SCAN and HSE06, without strain and with an older build. HSE06 relaxed the atoms to 0.005 eV/Å without strain, and to 0.01 at each strain of the series. DD-r²SCAN and r²SCAN each moved the atoms again, without strain. Each method has its own lattice and elastic constants, and its cutoff's middle is 510 eV in HSE06, 570 eV in DD-r²SCAN and 570 eV in r²SCAN. DD-r²SCAN is a dielectric-dependent global hybrid on r²SCAN, whose 24.9% of exact exchange is the inverse of r²SCAN's optical permittivity. G₀W₀ gives only the slope of the host's gap, on r²SCAN's orbitals and lattice and among 4×4×4 k-points, and warned that its gap or screening isn't converged. Each relaxed cell was searched for lower electronic states. A strained one starts from the unstrained structure and magnetic order, so another form may come lower under strain. Dipoles come from the stress less the perfect supercell's, averaged over the defect's own symmetry.", "known_error": "Against measurements, and as a share of their mean size, HSE06 missed the volumes of 12 dopants in Si, Ge, GaAs and diamond by 20% on average, the pressure shifts of 16 levels in Si, Ge, GaAs and InP by 19%, and the traceless dipoles of 6 defects in Si and diamond by 26%, with every clear sign right. Most of those levels' shifts are largely the band's own. No other host was checked, and so no oxide or nitride.", "definitions": "Strain and stress are positive in tension. The conventional cell's a lies along x and its b in the plane of x and y, and tensors are listed as xx, yy, zz, yz, xz and xy. The elastic dipole is minus the formation energy's slope in the strain, with the atoms' chemical potentials fixed. The relaxation volume is that energy's slope in the pressure, where 1 Å³ is 6.24 meV/GPa. It's the crystal's change of volume at a fixed number of sites. An atom's listed neighbours are only its nearest, and may leave out bonds that are over about a tenth longer. Under biaxial strain the crystal is a film on the named plane with a free face, and under uniaxial stress a bar along the named direction with free sides, both by linear elasticity. The values hold only for the printed form and its copies under the host's symmetry. Any form on an unlike site or along an unlike bond wasn't strained, though it can lie close in energy and have slopes of the other sign.", "notes": [], "host_crystal": {"space_group": "P4_2/mnm", "a_b_c_Å": {"HSE06": [4.408, 4.408, 2.861], "DD-r²SCAN": [4.369, 4.369, 2.844], "r²SCAN": [4.412, 4.412, 2.87]}, "volume_per_atom_Å3": {"HSE06": 9.27, "DD-r²SCAN": 9.05, "r²SCAN": 9.31}, "bulk_modulus_GPa": {"HSE06": 244, "DD-r²SCAN": 274, "r²SCAN": 241}, "elastic_constants_in_HSE06_GPa": {"C11": 330, "C12": 179, "C13": 183, "C33": 603, "C44": 158, "C66": 261}, "band_gap_eV": {"HSE06": 3.85, "DD-r²SCAN": 5.43, "r²SCAN": 2.5}, "gap_under_pressure_meV_per_GPa": {"HSE06": 52.8, "DD-r²SCAN": 52.1, "r²SCAN": 51.4, "G₀W₀": 64.3}}, "states": [{"charge": 0, "net_spin_μB": 0, "structure_in_HSE06": {"point_group_within_0.1_Å": "mm2", "in_words": "One Ga has 6 O at 1.90 to 1.97 Å, and lies on a site of Ge, which in the perfect crystal has 6 neighbours at a mean 1.89 Å. One Sb has 6 O at 1.92 to 1.96 Å, and lies on a site of Ge, which in the perfect crystal has 6 neighbours at a mean 1.89 Å.", "nearest_atoms_Å": ["Sb 0.00 0.00 1.46", "Ga 0.00 0.00 -1.46", "O -0.88 0.88 -2.90", "O 0.88 -0.88 -2.90", "O -0.90 0.90 0.02", "O 0.90 -0.90 0.02", "O -1.39 -1.39 1.48", "O 1.39 1.39 1.48", "O 0.87 -0.87 2.98", "O -0.87 0.87 2.98", "O -1.39 -1.39 -1.39", "O 1.39 1.39 -1.39"]}, "Bader_charges_and_volumes_in_HSE06": "Ga +2.10 e and 6.4 Å³; Sb +3.19 e and 8.2 Å³; the perfect host's Ge +2.64 e and 5.9 Å³; the perfect host's O -1.32 e and 11.0 Å³", "elastic_dipole_eV": {"HSE06": [12.8, 12.8, 18.6, 0.0, 0.0, 1.7], "DD-r²SCAN": [14.0, 14.0, 19.7, 0.0, 0.0, 1.8], "r²SCAN": [12.7, 12.7, 18.1, 0.0, 0.0, 1.8]}, "relaxation_volume_Å3": {"HSE06": 9.0, "DD-r²SCAN": 8.8, "r²SCAN": 9.0}, "slopes_of_the_formation_energy": {"meV_per_%_of_biaxial_strain": {"(0 0 1)": {"HSE06": -143, "DD-r²SCAN": -160, "r²SCAN": -142}}, "meV_per_%_of_strain_under_uniaxial_stress": {"[1 0 0]": {"HSE06": -39, "DD-r²SCAN": -42, "r²SCAN": -38}}}}], "agreement_of_the_methods": "Each of the defect's volumes and slopes has 3 methods. Of the 3 that aren't close to zero, they agree on every sign, and their range is a median 10% of the largest size.", "series_in_HSE06": {"hydrostatic_pressure": {"volume_change_%": [-1.5, 0.0, 1.5], "pressure_GPa": [3.84, 0.0, -3.49], "band_gap_eV": [4.052, 3.854, 3.665], "charge_0": {"change_in_formation_energy_meV": [210, 0, -200], "mean_distance_from_Ga_to_its_6_nearest_O_Å": [1.932, 1.942, 1.953], "mean_distance_from_Sb_to_its_6_nearest_O_Å": [1.938, 1.945, 1.953]}}, "biaxial_strain_on_(0 0 1)": {"strain_%": [-2.0, -1.0, 0.0, 1.0, 2.0], "stress_GPa": [-8.97, -4.23, 0.0, 3.73, 6.98], "volume_change_per_unit_strain": 1.39, "band_gap_eV": [4.126, 3.977, 3.854, 3.756, 3.685], "charge_0": {"change_in_formation_energy_meV": [323, 153, 0, -134, -248], "mean_distance_from_Ga_to_its_6_nearest_O_Å": [1.926, 1.934, 1.942, 1.951, 1.958], "mean_distance_from_Sb_to_its_6_nearest_O_Å": [1.932, 1.939, 1.945, 1.952, 1.958]}}, "uniaxial_stress_along_[1 0 0]": {"strain_%": [-1.0, 0.0, 1.0], "stress_GPa": [-2.19, 0.0, 2.19], "volume_change_per_unit_strain": 0.38, "band_gap_eV": [3.891, 3.854, 3.829], "charge_0": {"change_in_formation_energy_meV": [38, 0, -40], "mean_distance_from_Ga_to_its_6_nearest_O_Å": [1.94, 1.942, 1.945], "mean_distance_from_Sb_to_its_6_nearest_O_Å": [1.944, 1.945, 1.947]}}}, "run_times": ["HSE06 relaxation and search for lower states of the perfect supercell, in the DFT code (144 atoms): 21 s on one H200.", "HSE06 relaxation and search for lower states, in the DFT code (144 atoms): 36 s on one H100.", "HSE06 relaxations and searches for lower states under strain of the perfect supercell, in the DFT code, 2 runs (144 atoms): 35 to 42 s each on one H200.", "HSE06 relaxations and searches for lower states under strain of the perfect supercell, in the DFT code (144 atoms): 75 s on one H100.", "HSE06 relaxations and searches for lower states under strain, in the DFT code (144 atoms): 146 s on one H100.", "DD-r²SCAN relaxation and search for lower states of the perfect supercell, in the DFT code (144 atoms): 28 s on one H200.", "DD-r²SCAN relaxation and search for lower states, in the DFT code (144 atoms): 43 s on one H100.", "r²SCAN relaxation and search for lower states of the perfect supercell, in the DFT code (144 atoms): 155 s on 8 vCPUs (Intel Xeon).", "r²SCAN relaxation and search for lower states, in the DFT code (144 atoms): 131 s on 8 vCPUs (AMD EPYC 9755)."]}